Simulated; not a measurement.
{"reaction": "SiH2Cl2 + OH → SiHCl2 + H2O", "what": "Abstraction in the gas: OH takes H from Si.", "about": "One reaction of two uncharged molecules in the gas. The first is a precursor for atomic layer or chemical vapour deposition, a fragment of one or the product of its earlier exchanges, and the other a co-reactant, etchant, by-product or radical that it may meet. Such reactions run where doses overlap, and are only analogues of those on a surface. The reaction was listed by rule, so the same pair may react faster in another way, and its molecules may never have been made. Each is taken as a monomer, though some, such as BH3 and many of Al's, dimerise. Formulas show which atoms are joined, and no multiple bonds.", "method": {"program": "PySCF 2.15.1, in Gaussian basis sets with density fitting. Elements beyond Kr have scalar-relativistic core potentials, and lighter ones no relativity.", "search": "The learned potential OrbMol-v2 searched each molecule's shapes, conformers and spins. It sought the path from random guesses with the bonds half made, and by drawing the free molecules together, and followed each saddle down on both sides. Isomers of one complex are taken to interconvert freely.", "structures": "The lowest few forms of each molecule and the lowest path's saddles were relaxed in ωB97X-D3(BJ), in def2-TZVP with def2-SVP on C and H. So were that path's intermediates, and the reactants' complex and the deepest one where the potential binds them by over 34 kJ/mol, in one whole spin. That functional also gave the harmonic vibrations (by finite differences), the dipoles, the Mayer bond orders and the Hirshfeld charges, whose free atoms are spherical, spin-restricted Hartree–Fock ones.", "energies": "Single points on those structures in def2-TZVPD, with no counterpoise correction. ωB97M-V is the main method, and each molecule has the spin that is lowest in it. Open shells are unrestricted, and so is a singlet saddle, pair's complex or molecule with a partly filled d shell, where ωB97X-D3(BJ) finds that lower. Those states were tested for stability only in that functional, from which the others start. The d⁰ molecules of Cr, Ru and Os were tested too, unless a doubt says otherwise, but are taken as open shells only where all four functionals prefer that by 8 kJ/mol or more, since exact exchange favours it. Other singlet molecules are restricted and untested. r²SCAN has no exact exchange, and usually puts barriers too low. Spin–orbit coupling is left out, but for the levels of free O, OH and halogen atoms, which are from separate first-order PBE0 runs in our DFT code.", "CCSD(T)": "On restricted Hartree–Fock orbitals with a frozen core, in def2-TZVPP, plus MP2's change on going to def2-QZVPP. It isn't extrapolated to a complete basis. Transition metals' outer s and p shells, and the d shells of Ga to Br and In to I, are correlated in these valence bases with no counterpoise correction, which overbinds their saddles and complexes (by up to 26 kJ/mol, or 39%, in a few tests in MP2).", "thermal_terms": "Ideal gases at 1 bar, of rigid rotors with unscaled harmonic vibrations, each in one conformer. The entropy of modes under about 100 cm⁻¹ is damped by Grimme's formula. All the methods share these terms."}, "known_errors": ["Against measurements on small molecules, ωB97M-V missed three of our five marks. Its reaction enthalpies are off by 7 kJ/mol on average (8%) in 27 cases with no transition metal, which passed, and by 20 (24%) in 14 with one, which missed. Its 16 rates of abstraction are off threefold on average, which passed. Its 12 other rates are off twentyfold, and their changes between like cases by 106%, which missed. The worst are its only two of transition metals: Ti(NMe2)4 with NH3 is ten million times too slow, for no known reason, and Fe(CO)4 with H2, which changes spin, 20,000 times too fast. Its 20 activation energies are off by 7 kJ/mol (42%), which missed. In that order CCSD(T), which lacks that Ti case, is off by 6%, 16%, elevenfold, eightfold and 21%. Four more cases have no calculated rate. Nearly all the rates are of silanes and germanes, and none is of Mo, W, Ru, Rh or Ir, nor of an exchange between centres, a silylation, an addition to an oxo or a transfer of O.", "In 47 random cases with a rate, most of them small, a separate search from other random starts gave one over ten times higher in 1 (2%), by 300,000 times, and over ten times lower in 2.", "DFT refines only the potential's lowest saddle for a stage, unless that fails. "], "molecules": {"SiH2Cl2": {"spin": "singlet", "reacting_bonds": ["Si–H 1.47 Å, order 0.94"], "charges_e": ["Si +0.35"], "dipole_D": 1.23, "symmetry_number": 2}, "OH": {"spin": "doublet", "dipole_D": 1.75, "symmetry_number": 1}, "SiHCl2": {"spin": "doublet", "dipole_D": 1.08, "symmetry_number": 1}, "H2O": {"spin": "singlet", "reacting_bonds": ["O–H 0.96 Å, order 1.00"], "dipole_D": 2.05, "symmetry_number": 2}}, "reaction_enthalpy_at_298_K_kJ_mol": {"ωB97M-V": -103.7, "PW6B95-D3(BJ)": -111.1, "PBE0-D3(BJ)": -114.5, "r²SCAN-D4": -114.2, "CCSD(T)": -108.4, "range": "10.8 kJ/mol, 10% of their mean size", "signs": "agree"}, "of_which_zero_point_kJ_mol": 8.5, "reaction_entropy_at_298_K_J_mol_K": 14.9, "ωB97M-V_reaction_free_energy_at_1_bar_kJ_mol": {"100 °C": -109.3, "200 °C": -110.7, "300 °C": -112.0, "400 °C": -113.2}, "paths": [{"whole_spin": "doublet", "tries": 312, "path": "The lowest found, which DFT didn't confirm whole, so it has no rate. A lower one may exist.", "stages": [{"no_saddle_in_DFT": "The potential has one between the reactants' complex and the products' complex. DFT converged one from it, but its descents didn't reach those minima.", "electronic_energy_of_the_potentials_saddle_over_the_free_reactants_kJ_mol": {"ωB97M-V": -3.0, "PW6B95-D3(BJ)": -8.8, "PBE0-D3(BJ)": -10.6, "r²SCAN-D4": -15.2, "range": "12.2 kJ/mol, 130% of their mean size", "signs": "agree"}}]}], "run_times": ["search over shapes, conformers and spins, with the learned potential OrbMol-v2, 4 runs (2 to 5 atoms): 9 to 14 s each on 4 vCPUs (AMD EPYC, Intel Xeon).", "ωB97X-D3(BJ) relaxations and vibrations, and single points in four functionals, in PySCF, 4 runs (2 to 5 atoms): 7 to 81 s each on 4 vCPUs (AMD EPYC).", "search for a reaction's path, with the learned potential OrbMol-v2, 2 runs (7 atoms): 138 to 209 s each on 16 vCPUs (AMD EPYC).", "ωB97X-D3(BJ) saddle search and vibrations, and single points in four functionals, in PySCF (7 atoms): 1,103 s on 8 vCPUs (AMD EPYC).", "CCSD(T) in a triple-zeta basis, and MP2 in that and a quadruple-zeta one, in PySCF, 4 runs (2 to 5 atoms): 5 to 118 s each on 4 vCPUs (AMD EPYC)."]}